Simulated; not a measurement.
{"property": "nucleation of a metal on a surface: a small cluster, flat against heaped", "metal": "Ta", "atoms": 4, "substrate": "Ir(111)", "series": ["Ta clusters on Ir(111), by the number of atoms", "Clusters of 4 atoms on Ir(111), by the metal", "Clusters of 4 Ta atoms, by the substrate"], "slab": "The slab was cut from the bulk crystal, and its lowest 32 atoms are held. Its cell has 64 atoms.", "method": "Plane-wave PAW DFT, with a dipole correction, a 3×3 k-mesh and 0.15 eV of Gaussian smearing, from which the energies are extrapolated to none. r²SCAN+rVV10 (cutoff 570 eV) chose the structures. RPBE (420 eV) and PBEsol (420 eV) relaxed those again wherever they give a value, with no wider search. Each of these has its own lattice constant. In the DFT code each final energy had a search for lower electronic states with collinear spins, which doesn't try every magnetic order. There is no spin–orbit, zero-point or thermal term, and no vibrations were calculated. The free atom is in each method's lowest state, which needn't be the real atom's.", "search": "The learned potentials PET-MAD-S v1.6.0 and PET-OMat-S v1.0.0 (with D3) relaxed 200 random, grown and altered starts, and any that split or came within 4.3 Å of its periodic image was dropped. r²SCAN+rVV10 at 450 eV on a 2×2 k-mesh shifted off Γ began to relax 12 of their low structures, and went on with 5, of which 3 had the full settings. A potential also chose some of the relaxations' steps, but every structure here ends on DFT's own forces (at most 0.06 eV/Å, or 0.08 in the other relaxed methods).", "definitions": "A cluster is heaped if an atom sits on top of others, or stands over 1.2 Å above one and clearly further from the slab, so an upright one counts. Any other is called flat, and can be tilted, puckered or even three-dimensional. Either may be a saddle. One under which a bond of the slab has parted counts apart, as reacted. Reactions, alloying and defects weren't searched for. But for their difference, the energies are of the lower of flat and heaped, and a positive binding is a gain.", "known_errors": "This method missed our own marks against measurements. In r²SCAN+rVV10, dimers' binding on metals had a median error of 47% (0.09 eV; always guessing the measured median gives 34%), too strong in 6 of 14, with the right sign in 10 of 11 changes over 0.1 eV. Lone atoms' binding, nearly all on metals, had a median error of 26% (0.53 eV; always guessing the measured median gives 15%), too strong in 21 of 26, with the right sign in 48 of 62 changes over 0.1 eV. Whether the flat cluster of six is the lower gave the observed wetting in 50 of 59 pairs, and wrongly said 'wets' in 9 and 'does not wet' in 0, while guessing that metals alone are wetted gets 50. No nitride, silica or passivated face was among these. A search of twice the effort from another seed, on 25 random pairs of this sort, ended over 0.1 eV lower for 8 of 129 structures and as much higher for 1 (by at most 1.2 eV, or 11% of that one's binding against free atoms). It found 6 forms that the first hadn't, and missed 3. With a denser mesh (and a metal one layer thicker) or a wider sheet, the binding per atom of 12 clusters of four against free atoms moved by at most 0.09 eV (2%). Heaped less flat moved by at most 0.11 eV (10% of its mean size), but for one case whose new search missed the lowest heap, by 2.0 eV.", "doubts": ["Some of these results are doubtful; see the notes after them."], "energies_eV": {"heaped less flat, for the whole cluster (positive if flat is lower)": {"r²SCAN+rVV10": 1.43, "RPBE": 1.06, "PBEsol": 1.24}, "binding per atom, against lone adatoms": {"r²SCAN+rVV10": -0.35, "RPBE": -0.36, "PBEsol": -0.35}, "binding of the last atom, against a lone adatom": {"r²SCAN+rVV10": -0.36, "RPBE": -0.35, "PBEsol": -0.34}, "energy per atom over the bulk metal": {"r²SCAN+rVV10": 0.32, "RPBE": 0.39, "PBEsol": 0.47}, "binding per atom, against free atoms": {"r²SCAN+rVV10": 7.99, "RPBE": 7.09, "PBEsol": 8.46}, "binding against two clusters, of 2 and 2 atoms": {"r²SCAN+rVV10": -0.29, "RPBE": -0.39, "PBEsol": -0.34}}, "agreement_on_the_sign": {"heaped less flat, for the whole cluster (positive if flat is lower)": "all 3 methods agree", "binding per atom, against lone adatoms": "all 3 methods agree"}, "reacted_over_the_lowest_intact_in_r²SCAN+rVV10_eV": -2.42, "structures_in_r²SCAN+rVV10": {"surface_cell_ang": [[10.84, 0.0], [5.42, 9.39]], "flat": {"shape": "planar", "raised_atoms": 0, "distances_between_neighbours_ang": [2.65, 3.18, 3.18, 3.29, 3.29], "each_atom's_nearest_in_the_slab_ang": ["Ir 2.38, Ir 2.38, Ir 2.57", "Ir 2.46, Ir 2.50", "Ir 2.46, Ir 2.50", "Ir 2.40, Ir 2.40, Ir 2.52"], "heights_over_the_clean_slab's_highest_atom_but_H_ang": [2.03, 2.03, 2.03, 1.98], "largest_move_of_a_slab_atom_but_H_ang": 0.29, "bader_charge_e": 3.75, "atoms'_Hirshfeld_moments_muB": [0.1, 0.3, 0.3, 0.1], "moment_of_the_cell_muB": 0.7, "work_function_eV": 3.57, "binding_within_the_cluster_lifted_off_and_frozen_eV": 8.72, "binding_of_that_frozen_cluster_to_the_slab_eV": 23.23, "distance_to_its_periodic_image_ang": 6.5, "atoms_from_its_middle_ang": ["Ta 0.00 2.98 0.02", "Ta 1.33 -0.03 0.01", "Ta -1.33 -0.03 0.01", "Ta 0.00 -2.92 -0.04"], "nearest_slab_atoms_ang": ["Ir 1.47 2.39 -1.75", "Ir -1.47 2.39 -1.75", "Ir 1.46 -2.23 -1.81", "Ir -1.46 -2.23 -1.81", "Ir 0.00 0.11 -2.06", "Ir -2.81 0.10 -2.00", "Ir 2.81 0.10 -2.00", "Ir 0.00 -4.65 -1.86", "Ir 0.00 4.75 -1.85"]}, "heaped": {"shape": "three-dimensional", "raised_atoms": 1, "distances_between_neighbours_ang": [2.6, 2.6, 2.6, 2.96, 2.96, 2.96], "each_atom's_nearest_in_the_slab_ang": ["Ir 2.52, Ir 2.53, Ir 2.53", "Ir 2.52, Ir 2.53, Ir 2.53", "Ir 4.18", "Ir 2.52, Ir 2.53, Ir 2.53"], "heights_over_the_clean_slab's_highest_atom_but_H_ang": [2.07, 2.07, 4.03, 2.07], "largest_move_of_a_slab_atom_but_H_ang": 0.19, "bader_charge_e": 2.85, "atoms'_Hirshfeld_moments_muB": [0.1, 0.1, 1.2, 0.1], "moment_of_the_cell_muB": 1.8, "work_function_eV": 3.6, "binding_within_the_cluster_lifted_off_and_frozen_eV": 13.95, "binding_of_that_frozen_cluster_to_the_slab_eV": 16.58, "distance_to_its_periodic_image_ang": 7.9, "atoms_from_its_middle_ang": ["Ta 1.48 0.85 -0.49", "Ta 0.00 -1.71 -0.49", "Ta 0.00 0.00 1.47", "Ta -1.48 0.85 -0.49"], "nearest_slab_atoms_ang": ["Ir 2.78 1.61 -2.51", "Ir 0.00 -3.22 -2.51", "Ir -2.78 1.61 -2.51", "Ir -1.42 -0.82 -2.38", "Ir 1.42 -0.82 -2.38", "Ir 0.00 1.64 -2.38"]}, "reacted": {"shape": "three-dimensional", "distances_between_neighbours_ang": [2.75, 3.03, 3.4], "each_atom's_nearest_in_the_slab_ang": ["Ir 2.41, Ir 2.43, Ir 2.58, Ir 2.62", "Ir 2.38, Ir 2.42, Ir 2.55", "Ir 2.54, Ir 2.66, Ir 2.68, Ir 2.70, Ir 2.70, Ir 2.71", "Ir 2.47, Ir 2.49, Ir 2.51"], "heights_over_the_clean_slab's_highest_atom_but_H_ang": [1.97, 1.92, 0.05, 2.12], "slab_bonds_parted": {"Ir–Ir": 6}, "largest_move_of_a_slab_atom_but_H_ang": 2.57, "bader_charge_e": 5.23, "atoms'_Hirshfeld_moments_muB": [0.0, 0.0, 0.0, 0.0], "moment_of_the_cell_muB": 0.0, "work_function_eV": 3.85, "distance_to_its_periodic_image_ang": 5.6, "atoms_from_its_middle_ang": ["Ta -0.06 -2.66 0.45", "Ta 2.17 2.15 0.40", "Ta -0.28 0.72 -1.46", "Ta -1.83 -0.21 0.61"], "nearest_slab_atoms_ang": ["Ir 0.96 3.07 -1.43", "Ir 1.14 -1.75 -1.42", "Ir 2.45 0.55 -1.38", "Ir -0.31 -4.17 -1.43", "Ir -1.72 -1.76 -1.31", "Ir -3.07 0.67 -1.36", "Ir 0.67 -0.15 0.72", "Ir 3.80 2.98 -1.38", "Ir -0.31 2.19 -3.70", "Ir -1.65 -0.15 -3.62", "Ir 1.03 -0.13 -3.67", "Ir -1.71 3.02 -1.53"]}}, "lone_adatom": {"binding_against_the_free_atom_eV": {"r²SCAN+rVV10": 8.33, "RPBE": 7.45, "PBEsol": 8.81}, "in_r²SCAN+rVV10": {"each_atom's_nearest_in_the_slab_ang": ["Ir 2.39, Ir 2.39, Ir 2.39"], "heights_over_the_clean_slab's_highest_atom_but_H_ang": [1.81], "largest_move_of_a_slab_atom_but_H_ang": 0.15, "bader_charge_e": 1.23, "atoms'_Hirshfeld_moments_muB": [0.0], "moment_of_the_cell_muB": 0.0, "work_function_eV": 4.38}}, "free_atom's_unpaired_electrons": {"r²SCAN+rVV10": 3.0, "RPBE": 3.0, "PBEsol": 3.0}, "bulk_metal_cohesive_energy_eV": {"r²SCAN+rVV10": 8.3, "RPBE": 7.48, "PBEsol": 8.93}, "clean_slab_in_r²SCAN+rVV10": {"work_function_eV": 5.57}, "other_runs": "Those of the lone adatom, the clean slab and the other references are in this pair's record of two atoms, and each smaller cluster's in its own.", "notes_on_the_results": {"doubts": ["With 4 Ta a reacted structure lies lower in r²SCAN+rVV10, so the intact ones that the energies use are only metastable."]}, "run_times": ["search for a cluster's structures on the learned potential PET-MAD-S v1.6.0 (68 atoms): 350 s on 8 vCPUs (AMD EPYC).", "search for a cluster's structures on the learned potential PET-OMat-S v1.0.0 (68 atoms): 228 s on 8 vCPUs (AMD EPYC).", "r²SCAN+rVV10 points of a first look at a cluster (first steps chosen on PET-MAD-S v1.6.0, corrected to them), in the DFT code, 7 runs (68 atoms): 109 to 306 s each on 8 vCPUs (AMD EPYC, AMD EPYC 9755, Intel Xeon).", "r²SCAN+rVV10 points of a first look at a cluster (first steps chosen on PET-OMat-S v1.0.0, corrected to them), in the DFT code, 5 runs (68 atoms): 108 to 411 s each on 8 vCPUs (AMD EPYC, AMD EPYC 9755, Intel Xeon).", "r²SCAN+rVV10 points that relax a cluster (first steps chosen on PET-OMat-S v1.0.0, corrected to them), in the DFT code, 3 runs (68 atoms): 147 to 236 s each on 8 vCPUs (AMD EPYC, AMD EPYC 9755, Intel Xeon).", "r²SCAN+rVV10 points that relax a cluster, with the search for lower states (first steps chosen on PET-OMat-S v1.0.0, corrected to them), in the DFT code, 2 runs (68 atoms): 4,441 to 7,739 s each on 16 vCPUs (Intel Xeon).", "r²SCAN+rVV10 points that relax a cluster, with the search for lower states (first steps chosen on PET-MAD-S v1.6.0, corrected to them), in the DFT code (68 atoms): 2,735 s on 16 vCPUs (Intel Xeon).", "RPBE points that relax a cluster, with the search for lower states (first steps chosen on PET-OMat-S v1.0.0, corrected to them), in the DFT code (68 atoms): 451 s on 16 vCPUs (AMD EPYC).", "PBEsol points that relax a cluster, with the search for lower states (first steps chosen on PET-OMat-S v1.0.0, corrected to them), in the DFT code (68 atoms): 596 s on 16 vCPUs (AMD EPYC).", "r²SCAN+rVV10 single points of a cluster lifted off its slab, with the search for lower states, in the DFT code, 2 runs (4 atoms): 892 to 1,687 s each on 8 vCPUs (Intel Xeon).", "RPBE points that relax a cluster, with the search for lower states (first steps chosen on PET-MAD-S v1.6.0, corrected to them), in the DFT code (68 atoms): 261 s on 16 vCPUs (AMD EPYC).", "PBEsol points that relax a cluster, with the search for lower states (first steps chosen on PET-MAD-S v1.6.0, corrected to them), in the DFT code (68 atoms): 878 s on 16 vCPUs (Intel Xeon)."]}